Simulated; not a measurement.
{"property": "nucleation of a metal on a surface: a small cluster, flat against heaped", "metal": "Ag", "atoms": 6, "substrate": "Ag(111)", "series": ["Ag clusters on Ag(111), by the number of atoms", "Clusters of 6 atoms on Ag(111), by the metal", "Clusters of 6 Ag atoms, by the substrate"], "slab": "The slab was cut from the bulk crystal, and its lowest 32 atoms are held. Its cell has 64 atoms.", "method": "Plane-wave PAW DFT, with a dipole correction, a 3×3 k-mesh and 0.15 eV of Gaussian smearing, from which the energies are extrapolated to none. r²SCAN+rVV10 (cutoff 450 eV) chose the structures. RPBE (420 eV) and PBEsol (420 eV) relaxed those again wherever they give a value, with no wider search. Each of these has its own lattice constant. In the DFT code each final energy had a search for lower electronic states with collinear spins, which doesn't try every magnetic order. There is no spin–orbit, zero-point or thermal term, and no vibrations were calculated. The free atom is in each method's lowest state, which needn't be the real atom's.", "search": "The learned potentials PET-MAD-S v1.6.0 and PET-OMat-S v1.0.0 (with D3) relaxed 220 random, grown and altered starts, and any that split or came within 4.3 Å of its periodic image was dropped. r²SCAN+rVV10 at 450 eV on a 2×2 k-mesh shifted off Γ began to relax 21 of their low structures, and went on with 7, of which 4 had the full settings. A potential also chose some of the relaxations' steps, but every structure here ends on DFT's own forces (at most 0.06 eV/Å, or 0.08 in the other relaxed methods).", "definitions": "A cluster is heaped if an atom sits on top of others, or stands over 1.2 Å above one and clearly further from the slab, so an upright one counts. Any other is called flat, and can be tilted, puckered or even three-dimensional. Either may be a saddle. One under which a bond of the slab has parted counts apart, as reacted. Reactions, alloying and defects weren't searched for. But for their difference, the energies are of the lower of flat and heaped, and a positive binding is a gain.", "known_errors": "This method missed our own marks against measurements. In r²SCAN+rVV10, dimers' binding on metals had a median error of 47% (0.09 eV; always guessing the measured median gives 34%), too strong in 6 of 14, with the right sign in 10 of 11 changes over 0.1 eV. Lone atoms' binding, nearly all on metals, had a median error of 26% (0.53 eV; always guessing the measured median gives 15%), too strong in 21 of 26, with the right sign in 48 of 62 changes over 0.1 eV. Whether the flat cluster of six is the lower gave the observed wetting in 50 of 59 pairs, and wrongly said 'wets' in 9 and 'does not wet' in 0, while guessing that metals alone are wetted gets 50. No nitride, silica or passivated face was among these. A search of twice the effort from another seed, on 25 random pairs of this sort, ended over 0.1 eV lower for 8 of 129 structures and as much higher for 1 (by at most 1.2 eV, or 11% of that one's binding against free atoms). It found 6 forms that the first hadn't, and missed 3. With a denser mesh (and a metal one layer thicker) or a wider sheet, the binding per atom of 12 clusters of four against free atoms moved by at most 0.09 eV (2%). Heaped less flat moved by at most 0.11 eV (10% of its mean size), but for one case whose new search missed the lowest heap, by 2.0 eV.", "energies_eV": {"heaped less flat, for the whole cluster (positive if flat is lower)": {"r²SCAN+rVV10": 0.31, "RPBE": 0.14, "PBEsol": 0.3}, "binding per atom, against lone adatoms": {"r²SCAN+rVV10": 0.32, "RPBE": 0.18, "PBEsol": 0.31}, "binding of the last atom, against a lone adatom": {"r²SCAN+rVV10": 0.49, "RPBE": 0.28, "PBEsol": 0.48}, "energy per atom over the bulk metal": {"r²SCAN+rVV10": 0.45, "RPBE": 0.3, "PBEsol": 0.44}, "binding per atom, against free atoms": {"r²SCAN+rVV10": 2.72, "RPBE": 1.72, "PBEsol": 2.65}, "binding against two clusters, of 4 and 2 atoms": {"r²SCAN+rVV10": 0.83, "RPBE": 0.51, "PBEsol": 0.79}, "binding against two clusters, of 3 and 3 atoms": {"r²SCAN+rVV10": 0.99, "RPBE": 0.64, "PBEsol": 0.96}}, "agreement_on_the_sign": {"heaped less flat, for the whole cluster (positive if flat is lower)": "all 3 methods agree", "binding per atom, against lone adatoms": "all 3 methods agree"}, "structures_in_r²SCAN+rVV10": {"surface_cell_ang": [[11.53, 0.0], [5.77, 9.99]], "flat": {"shape": "planar", "raised_atoms": 0, "distances_between_neighbours_ang": [2.8, 2.8, 2.8, 2.8, 2.8, 2.8, 2.82, 2.82, 2.82], "each_atom's_nearest_in_the_slab_ang": ["Ag 2.75, Ag 2.75, Ag 2.79", "Ag 2.84, Ag 2.84, Ag 2.84", "Ag 2.84, Ag 2.84, Ag 2.84", "Ag 2.84, Ag 2.84, Ag 2.84", "Ag 2.75, Ag 2.75, Ag 2.79", "Ag 2.75, Ag 2.75, Ag 2.79"], "heights_over_the_clean_slab's_highest_atom_but_H_ang": [2.17, 2.23, 2.23, 2.23, 2.17, 2.17], "largest_move_of_a_slab_atom_but_H_ang": 0.1, "bader_charge_e": 0.0, "atoms'_Hirshfeld_moments_muB": [0.0, 0.0, 0.0, 0.0, 0.0, 0.0], "moment_of_the_cell_muB": 0.0, "work_function_eV": 4.04, "binding_within_the_cluster_lifted_off_and_frozen_eV": 9.15, "binding_of_that_frozen_cluster_to_the_slab_eV": 7.17, "distance_to_its_periodic_image_ang": 5.9, "atoms_from_its_middle_ang": ["Ag -2.80 -1.62 -0.03", "Ag -1.41 0.81 0.03", "Ag 0.00 -1.63 0.03", "Ag 1.41 0.81 0.03", "Ag 2.80 -1.62 -0.03", "Ag 0.00 3.24 -0.03"], "nearest_slab_atoms_ang": ["Ag 1.49 2.53 -2.23", "Ag 2.93 0.03 -2.23", "Ag -2.93 0.03 -2.23", "Ag -1.44 -2.55 -2.23", "Ag 1.44 -2.55 -2.23", "Ag -1.49 2.53 -2.23", "Ag 4.34 -2.51 -2.18", "Ag 0.00 5.01 -2.18", "Ag -4.34 -2.51 -2.18", "Ag 0.00 0.00 -2.30"]}, "heaped": {"shape": "three-dimensional", "raised_atoms": 1, "distances_between_neighbours_ang": [2.69, 2.73, 2.73, 2.8, 2.8, 2.82, 2.82, 2.84, 2.92, 2.92], "each_atom's_nearest_in_the_slab_ang": ["Ag 2.69, Ag 2.82, Ag 2.96", "Ag 2.76, Ag 2.79, Ag 2.79", "Ag 2.69, Ag 2.82, Ag 2.96", "Ag 2.74, Ag 2.80, Ag 2.81", "Ag 3.64", "Ag 2.74, Ag 2.81, Ag 2.81"], "heights_over_the_clean_slab's_highest_atom_but_H_ang": [2.22, 2.13, 2.22, 2.2, 3.47, 2.2], "largest_move_of_a_slab_atom_but_H_ang": 0.16, "bader_charge_e": -0.01, "atoms'_Hirshfeld_moments_muB": [0.0, 0.0, 0.0, 0.0, 0.0, 0.0], "moment_of_the_cell_muB": 0.0, "work_function_eV": 4.17, "binding_within_the_cluster_lifted_off_and_frozen_eV": 9.12, "binding_of_that_frozen_cluster_to_the_slab_eV": 6.89, "distance_to_its_periodic_image_ang": 6.7, "atoms_from_its_middle_ang": ["Ag 1.83 -1.72 -0.19", "Ag 2.05 1.19 -0.28", "Ag -0.58 2.44 -0.19", "Ag -0.95 -2.19 -0.20", "Ag 0.03 0.02 1.06", "Ag -2.38 0.27 -0.20"], "nearest_slab_atoms_ang": ["Ag 0.67 2.05 -2.54", "Ag 2.10 -0.44 -2.54", "Ag -2.33 -3.00 -2.42", "Ag -3.77 -0.51 -2.42", "Ag 3.56 2.06 -2.41", "Ag 0.61 -3.01 -2.39", "Ag -2.30 2.03 -2.39", "Ag -0.84 -0.48 -2.44", "Ag 3.47 -2.97 -2.31", "Ag -0.84 4.49 -2.31"]}}, "lone_adatom": {"binding_against_the_free_atom_eV": {"r²SCAN+rVV10": 2.4, "RPBE": 1.54, "PBEsol": 2.34}, "in_r²SCAN+rVV10": {"each_atom's_nearest_in_the_slab_ang": ["Ag 2.71, Ag 2.71, Ag 2.71"], "heights_over_the_clean_slab's_highest_atom_but_H_ang": [2.09], "largest_move_of_a_slab_atom_but_H_ang": 0.05, "bader_charge_e": 0.02, "atoms'_Hirshfeld_moments_muB": [0.0], "moment_of_the_cell_muB": 0.0, "work_function_eV": 4.22}}, "free_atom's_unpaired_electrons": {"r²SCAN+rVV10": 1.0, "RPBE": 1.0, "PBEsol": 1.0}, "bulk_metal_cohesive_energy_eV": {"r²SCAN+rVV10": 3.17, "RPBE": 2.02, "PBEsol": 3.09}, "clean_slab_in_r²SCAN+rVV10": {"work_function_eV": 4.53}, "other_runs": "Those of the lone adatom, the clean slab and the other references are in this pair's record of two atoms, and each smaller cluster's in its own.", "run_times": ["search for a cluster's structures on the learned potential PET-MAD-S v1.6.0 (70 atoms): 343 s on 8 vCPUs (Intel Xeon).", "search for a cluster's structures on the learned potential PET-OMat-S v1.0.0 (70 atoms): 240 s on 8 vCPUs (AMD EPYC).", "r²SCAN+rVV10 points of a first look at a cluster (first steps chosen on PET-MAD-S v1.6.0, corrected to them), in the DFT code, 12 runs (70 atoms): 69 to 211 s each on 8 vCPUs (AMD EPYC, AMD EPYC 9755, Intel Xeon).", "r²SCAN+rVV10 points of a first look at a cluster (first steps chosen on PET-OMat-S v1.0.0, corrected to them), in the DFT code, 9 runs (70 atoms): 66 to 289 s each on 8 vCPUs (AMD EPYC, AMD EPYC 9755, Intel Xeon).", "r²SCAN+rVV10 points that relax a cluster, with the search for lower states (first steps chosen on PET-MAD-S v1.6.0, corrected to them), in the DFT code, 3 runs (70 atoms): 608 to 863 s each on 16 vCPUs (Intel Xeon, Intel Xeon 6975P-C).", "r²SCAN+rVV10 points that relax a cluster, with the search for lower states (first steps chosen on PET-OMat-S v1.0.0, corrected to them), in the DFT code (70 atoms): 1,018 s on 16 vCPUs (Intel Xeon).", "RPBE points that relax a cluster, with the search for lower states (first steps chosen on PET-MAD-S v1.6.0, corrected to them), in the DFT code, 2 runs (70 atoms): 334 to 1,606 s each on 16 vCPUs (AMD EPYC, Intel Xeon).", "PBEsol points that relax a cluster, with the search for lower states (first steps chosen on PET-MAD-S v1.6.0, corrected to them), in the DFT code, 2 runs (70 atoms): 270 to 405 s each on 16 vCPUs (AMD EPYC).", "r²SCAN+rVV10 single points of a cluster lifted off its slab, with the search for lower states, in the DFT code, 2 runs (6 atoms): 47 to 73 s each on 8 vCPUs (AMD EPYC, Intel Xeon)."]}